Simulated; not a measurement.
{"material": "Im-3m Nb(110) on 4H SiC(10-10)", "family": "metals on semiconductors and insulators", "design": {"substrate": "SiC 4H", "film": "Nb", "fit": 1}, "method": "One abrupt interface between two stoichiometric slabs in vacuum, at 0 K, with the film strained to the substrate. Indices are on the axes of each space group's standard setting. Each crystal was relaxed beforehand in r²SCAN+rVV10 in VASP. The learned potential PET-MAD ranked its faces and endings, and with D3 chose the arrangement, and but for magnetic metals and some other magnets set the film's thinning and inner displacements and each slab's far face, which DFT holds as they are. r²SCAN+rVV10 in our DFT code (PAW, 480 eV, dipole correction) relaxed up to 6 Å on each side of the interface, and the same atoms of each slab alone, for up to three pairs of endings. The values are those of the pair with the highest work of separation less the cost of its two cuts, which is the potential's less what the bare slabs gain in DFT. Band edges are those of the unstrained bulk crystals in HSE06, plus any spin–orbit shift from r²SCAN in VASP, lined up by the atoms' potentials in each slab's middle, and followed to the interface along any field there.", "check_against_measurements": {"summary": "The barriers were compared with published measurements on 249 pairs, whatever face was measured and with a pair's two barriers related by its measured gap, and were 0.45 eV off for electrons and 0.53 for holes (root mean square), with the largest misses on wide gaps. Their differences between two substrates under one metal beat predicting none, though for electrons only narrowly without the gaps of over 5 eV, but those between two metals on one substrate didn't: they were 0.44 eV off against 0.38, though 70% of those measured at 0.2 eV or more had the right sign. The works were compared with those of 62 pairs, mostly from liquid drops on ceramics or glass and then raised by 28% (the median by which the solid metals' calculated surface energies exceed their liquids' measured surface tensions), and were 0.76 J/m² too high on average, most of all on nitrides, SiC and diamond, and their differences were worse than predicting none (1.04 against 0.54 J/m²). The dipole is unchecked. Where two metals' barriers were calculated to differ by 0.65 eV or more, the measured difference was typically a third of that, so a ranking of metals is the calculation's, and may not hold in real contacts. The 25 electron barriers that were calculated at 0.6 eV or less, with 1.5 eV or more for holes, were 0.5 eV too low on average. About a fifth of the library was added after this comparison: most of its magnets, ordered alloys and semimetals, every crystal of over 24 atoms, and those with Pr, Nd or a noble gas. Eleven electron barriers with those metals, seven of them Cr's, were then 0.77 eV off, or 0.43 without Cr on BN, which was 2.2 eV too low. Three more were stopped unfinished.", "properties": {"electron barrier": {"bar": "missed, with an error in a change of substrate of 0.63 eV, against a bar of 0.40 and 1.31 for predicting no change", "least_change_taken_as_resolved": "0.65 eV"}, "hole barrier": {"bar": "missed, with an error in a change of substrate of 0.80 eV, against a bar of 0.40 and 1.71 for predicting no change", "least_change_taken_as_resolved": "0.8 eV"}}, "failed": {"a barrier's change between two metals on one substrate": "an error of 0.44 eV, against a bar of 0.40 and 0.38 for predicting no change", "work of separation": "an error in a change of 1.04 J/m², against a bar of 0.45 and 0.54 for predicting no change"}}, "known_limit": "Against measurements of liquid metals on crystals with a gap, this method's works of separation did worse than predicting no change. They are those of ideal, clean faces, and can be many times the measured ones, above all on diamond, SiC and nitrides.", "warnings": ["Nothing tests how far the two crystals would react in time, or whether this interface could be grown. Other faces, endings or oxygen contents can give very different values."], "caution": "Some of these results are doubtful; see the notes after them.", "substrate": {"formula": "SiC", "space_group": "P6_3mc (4H)", "lattice_lengths_A": [3.074, 3.074, 10.063], "face": "(10-10)", "cells_in_the_ending": 1, "outer_planes_before_relaxing": "SiC, Si₂C₂ at 0.9 Å, SiC at 1.8 Å, SiC at 2.7 Å", "on_the_relaxed_bare_face": "each element's outermost atom lies at a depth of 0.0 Å for C and 0.1 Å for Si", "hse06_gap_eV": 3.14, "r2scan_rvv10_gap_without_spin_orbit_coupling_eV": 2.57, "spin_orbit_coupling_included": false, "bare_ionisation_energy_eV": 6.39, "bare_electron_affinity_eV": 3.25}, "film": {"formula": "Nb", "space_group": "Im-3m", "lattice_lengths_A": [3.294, 3.294, 3.294], "face": "(110)", "cells_in_the_ending": 1, "outer_planes_before_relaxing": "Nb, Nb at 2.3 Å", "note": "The lattice lengths are the unstrained crystal's, and the bare levels the strained film's.", "bare_work_function_eV": 4.68}, "fit": "12 cells of Nb(110) on 3 of SiC(10-10), with [1-10] along [1-210], in 92.8 Å² and 228 atoms; the film is strained by +1.8% and −1.0% in the plane and −0.3% along its normal", "values": {"electron_barrier_eV": 1.63, "hole_barrier_eV": 1.51, "work_of_separation_J_per_m2": 3.92, "shortest_distance_across_A": 2.1, "interface_dipole_eV": -0.2}, "standard_errors": {}, "definitions": {"electron_barrier_eV": "The substrate's conduction edge less the Fermi level.", "hole_barrier_eV": "The Fermi level less the substrate's valence edge.", "work_of_separation_J_per_m2": "The energy to part the interface into two relaxed slabs, with the film still strained.", "shortest_distance_across_A": "The shortest distance between an atom of the substrate and one of the film.", "interface_dipole_eV": "How far joining raises the film's levels against the substrate's, from where a common vacuum level puts them."}, "search": ["the learned potential PET-MAD, with D3's dispersion, relaxed 32 placings, and has a work of separation of 4.11 J/m² for this one", "SiC ends, before relaxing and in one cell of its face, in SiC, Si₂C₂ at 0.9 Å, SiC at 1.8 Å, SiC at 2.7 Å"], "other_endings": [], "bonding": "shortest distance across 2.10 Å (Nb–C, the film's atom first); contacts within 1.17 times their covalent radii and 0.7 Å of both atoms' shortest: Nb–C 14.0 per nm² at 2.10–2.72 Å, Nb–Si 14.0 per nm² at 2.45–3.03 Å", "structure": {"cell_A": [[9.222, 0.0, 0.0], [0.0, 10.063, 0.0], [0.0, 0.0, 43.2]], "symbols": "Si C Si Si C C Si C Si C Si Si C C Si C Si C Si Si C C Si C Si C Si Si C C Si C Si C Si Si C C Si C Si C Si Si C C Si C Si C Si Si C C Si C Si C Si Si C C Si C Si C Si Si C C Si C Si C Si Si C C Si C Si C Si Si C C Si C Si C Si Si C C Si C Si C Si Si C C Si C Si C Si Si C C Si C Si C Si Si C C Si C Si C Si Si C C Si C Si C Si Si C C Si C Si C Si Si C C Si C Si C Si Si C C Si C Si C Si Si C C Si C Si C Si Si C C Si C Nb Nb Nb Nb Nb Nb Nb Nb Nb Nb Nb Nb Nb Nb Nb Nb Nb Nb Nb Nb Nb Nb Nb Nb Nb Nb Nb Nb Nb Nb Nb Nb Nb Nb Nb Nb Nb Nb Nb Nb Nb Nb Nb Nb Nb Nb Nb Nb Nb Nb Nb Nb Nb Nb Nb Nb Nb Nb Nb Nb", "substrate_atoms": 168, "positions_from_the_learned_potential_A": [[1.54, 2.4, 7.41], [1.54, 0.69, 7.35], [3.07, 9.98, 7.96], [3.07, 5.07, 8.26], [3.07, 8.19, 8.19], [3.07, 3.26, 7.97], [1.54, 7.62, 8.93], [1.54, 5.69, 9.0], [0.0, 2.47, 9.91], [9.22, 0.63, 9.87], [1.54, 0.0, 10.74], [1.54, 5.05, 10.8], [1.54, 8.18, 10.78], [1.54, 3.17, 10.73], [3.07, 7.58, 11.64], [3.07, 5.66, 11.65], [1.54, 2.52, 12.54], [1.54, 0.62, 12.54], [3.07, 0.0, 13.43], [3.07, 5.03, 13.43], [3.07, 8.18, 13.43], [3.07, 3.15, 13.43], [1.54, 7.55, 14.31], [1.54, 5.66, 14.31], [0.0, 2.52, 15.2], [0.0, 0.62, 15.2], [1.54, 0.0, 16.09], [1.54, 5.03, 16.09], [1.54, 8.18, 16.09], [1.54, 3.15, 16.09], [3.07, 7.55, 16.98], [3.07, 5.66, 16.98], [1.54, 2.52, 17.86], [1.54, 0.62, 17.86], [3.07, 0.0, 18.75], [3.07, 5.03, 18.75], [3.07, 8.18, 18.75], [3.07, 3.15, 18.75], [1.54, 7.55, 19.64], [1.54, 5.66, 19.64], [9.22, 2.52, 20.55], [9.22, 0.63, 20.53], [1.54, 0.02, 21.4], [1.54, 5.03, 21.39], [1.54, 8.2, 21.36], [1.54, 3.16, 21.43], [3.07, 7.55, 22.21], [3.1, 5.66, 22.24], [1.54, 2.56, 23.24], [1.54, 0.67, 23.16], [0.05, 0.02, 24.1], [0.01, 5.03, 24.01], [0.02, 8.21, 23.93], [0.02, 3.17, 24.18], [1.54, 7.53, 24.79], [1.54, 5.72, 24.71], [4.61, 2.4, 7.41], [4.61, 0.69, 7.35], [6.15, 9.98, 7.96], [6.15, 5.07, 8.26], [6.15, 8.19, 8.19], [6.15, 3.26, 7.97], [4.61, 7.62, 8.93], [4.61, 5.69, 9.0], [3.07, 2.47, 9.91], [3.07, 0.63, 9.87], [4.61, 0.0, 10.74], [4.61, 5.05, 10.8], [4.61, 8.18, 10.78], [4.61, 3.17, 10.73], [6.15, 7.58, 11.64], [6.15, 5.66, 11.65], [4.61, 2.52, 12.54], [4.61, 0.62, 12.54], [6.15, 0.0, 13.43], [6.15, 5.03, 13.43], [6.15, 8.18, 13.43], [6.15, 3.15, 13.43], [4.61, 7.55, 14.31], [4.61, 5.66, 14.31], [3.07, 2.52, 15.2], [3.07, 0.62, 15.2], [4.61, 0.0, 16.09], [4.61, 5.03, 16.09], [4.61, 8.18, 16.09], [4.61, 3.15, 16.09], [6.15, 7.55, 16.98], [6.15, 5.66, 16.98], [4.61, 2.52, 17.86], [4.61, 0.62, 17.86], [6.15, 0.0, 18.75], [6.15, 5.03, 18.75], [6.15, 8.18, 18.75], [6.15, 3.15, 18.75], [4.61, 7.55, 19.64], [4.61, 5.66, 19.64], [3.08, 2.52, 20.55], [3.08, 0.63, 20.53], [4.61, 0.02, 21.43], [4.62, 5.02, 21.41], [4.62, 8.19, 21.39], [4.61, 3.14, 21.47], [6.15, 7.56, 22.27], [6.15, 5.66, 22.32], [4.6, 2.52, 23.3], [4.6, 0.64, 23.23], [3.03, 0.02, 24.1], [3.06, 5.03, 24.01], [3.06, 8.21, 23.92], [3.05, 3.17, 24.18], [4.58, 7.58, 24.76], [4.57, 5.67, 24.98], [7.68, 2.4, 7.41], [7.68, 0.69, 7.35], [9.22, 9.98, 7.96], [9.22, 5.07, 8.26], [9.22, 8.19, 8.19], [9.22, 3.26, 7.97], [7.68, 7.62, 8.93], [7.68, 5.69, 9.0], [6.15, 2.47, 9.91], [6.15, 0.63, 9.87], [7.68, 0.0, 10.74], [7.68, 5.05, 10.8], [7.68, 8.18, 10.78], [7.68, 3.17, 10.73], [9.22, 7.58, 11.64], [9.22, 5.66, 11.65], [7.68, 2.52, 12.54], [7.68, 0.62, 12.54], [9.22, 0.0, 13.43], [9.22, 5.03, 13.43], [9.22, 8.18, 13.43], [9.22, 3.15, 13.43], [7.68, 7.55, 14.31], [7.68, 5.66, 14.31], [6.15, 2.52, 15.2], [6.15, 0.62, 15.2], [7.68, 0.0, 16.09], [7.68, 5.03, 16.09], [7.68, 8.18, 16.09], [7.68, 3.15, 16.09], [9.22, 7.55, 16.98], [9.22, 5.66, 16.98], [7.68, 2.52, 17.86], [7.68, 0.62, 17.86], [9.22, 0.0, 18.75], [9.22, 5.03, 18.75], [9.22, 8.18, 18.75], [9.22, 3.15, 18.75], [7.68, 7.55, 19.64], [7.68, 5.66, 19.64], [6.15, 2.52, 20.56], [6.15, 0.63, 20.54], [7.69, 0.02, 21.43], [7.67, 5.02, 21.41], [7.68, 8.2, 21.39], [7.68, 3.14, 21.47], [0.01, 7.55, 22.21], [9.2, 5.66, 22.24], [7.7, 2.52, 23.3], [7.7, 0.64, 23.23], [6.15, 0.08, 24.17], [6.15, 4.99, 24.1], [6.15, 8.23, 24.04], [6.15, 3.12, 24.19], [7.72, 7.58, 24.76], [7.72, 5.67, 24.99], [3.84, 0.35, 35.85], [3.84, 2.03, 33.63], [3.84, 0.36, 31.29], [3.85, 2.07, 28.83], [3.89, 0.47, 26.62], [6.14, 2.03, 35.85], [6.14, 3.71, 33.63], [6.14, 2.04, 31.29], [6.14, 3.67, 28.9], [6.14, 2.14, 26.33], [8.45, 0.35, 35.85], [8.45, 2.03, 33.63], [8.45, 0.36, 31.29], [8.43, 2.07, 28.83], [8.38, 0.47, 26.62], [1.53, 2.03, 35.85], [1.53, 3.71, 33.63], [1.53, 2.04, 31.29], [1.53, 3.59, 28.89], [1.53, 2.12, 26.13], [3.84, 3.71, 35.85], [3.84, 5.39, 33.63], [3.84, 3.71, 31.29], [3.83, 5.3, 29.05], [3.85, 3.77, 26.38], [6.14, 5.38, 35.85], [6.14, 7.07, 33.63], [6.14, 5.39, 31.29], [6.14, 7.08, 29.06], [6.15, 5.43, 26.79], [8.45, 3.71, 35.85], [8.45, 5.39, 33.63], [8.45, 3.71, 31.29], [8.46, 5.29, 29.05], [8.44, 3.77, 26.38], [1.53, 5.38, 35.85], [1.53, 7.07, 33.63], [1.53, 5.39, 31.29], [1.53, 7.12, 29.1], [1.53, 5.33, 26.74], [3.84, 7.06, 35.85], [3.84, 8.74, 33.63], [3.84, 7.07, 31.29], [3.86, 8.83, 29.04], [3.81, 6.96, 27.02], [6.14, 8.74, 35.85], [6.14, 0.36, 33.63], [6.14, 8.75, 31.29], [6.14, 0.42, 28.94], [6.14, 8.77, 26.59], [8.45, 7.06, 35.85], [8.45, 8.74, 33.63], [8.45, 7.07, 31.29], [8.42, 8.84, 29.04], [8.47, 6.96, 27.02], [1.53, 8.74, 35.85], [1.53, 0.36, 33.63], [1.53, 8.75, 31.29], [1.53, 0.45, 28.92], [1.53, 9.0, 26.89]], "relaxed_positions_A": [[1.54, 2.4, 7.41], [1.54, 0.69, 7.35], [3.07, 9.98, 7.96], [3.07, 5.07, 8.26], [3.07, 8.19, 8.19], [3.07, 3.26, 7.97], [1.54, 7.62, 8.93], [1.54, 5.69, 9.0], [0.0, 2.47, 9.91], [9.22, 0.63, 9.87], [1.54, 0.0, 10.74], [1.54, 5.05, 10.8], [1.54, 8.18, 10.78], [1.54, 3.17, 10.73], [3.07, 7.58, 11.64], [3.07, 5.66, 11.65], [1.54, 2.52, 12.54], [1.54, 0.62, 12.54], [3.07, 0.0, 13.43], [3.07, 5.03, 13.43], [3.07, 8.18, 13.43], [3.07, 3.15, 13.43], [1.54, 7.55, 14.31], [1.54, 5.66, 14.31], [0.0, 2.52, 15.2], [0.0, 0.62, 15.2], [1.54, 0.0, 16.09], [1.54, 5.03, 16.09], [1.54, 8.18, 16.09], [1.54, 3.15, 16.09], [3.07, 7.55, 16.98], [3.07, 5.66, 16.98], [1.54, 2.52, 17.86], [1.54, 0.62, 17.86], [3.07, 0.0, 18.75], [3.07, 5.03, 18.75], [3.07, 8.18, 18.75], [3.07, 3.15, 18.75], [1.54, 7.55, 19.64], [1.54, 5.66, 19.64], [9.22, 2.52, 20.55], [9.22, 0.63, 20.53], [1.54, 0.02, 21.41], [1.54, 5.02, 21.4], [1.54, 8.19, 21.37], [1.54, 3.14, 21.45], [3.07, 7.54, 22.22], [3.09, 5.65, 22.25], [1.54, 2.54, 23.26], [1.54, 0.65, 23.18], [0.04, 0.01, 24.12], [0.01, 5.01, 24.02], [0.02, 8.19, 23.94], [0.02, 3.15, 24.21], [1.54, 7.51, 24.82], [1.54, 5.69, 24.73], [4.61, 2.4, 7.41], [4.61, 0.69, 7.35], [6.15, 9.98, 7.96], [6.15, 5.07, 8.26], [6.15, 8.19, 8.19], [6.15, 3.26, 7.97], [4.61, 7.62, 8.93], [4.61, 5.69, 9.0], [3.07, 2.47, 9.91], [3.07, 0.63, 9.87], [4.61, 0.0, 10.74], [4.61, 5.05, 10.8], [4.61, 8.18, 10.78], [4.61, 3.17, 10.73], [6.15, 7.58, 11.64], [6.15, 5.66, 11.65], [4.61, 2.52, 12.54], [4.61, 0.62, 12.54], [6.15, 0.0, 13.43], [6.15, 5.03, 13.43], [6.15, 8.18, 13.43], [6.15, 3.15, 13.43], [4.61, 7.55, 14.31], [4.61, 5.66, 14.31], [3.07, 2.52, 15.2], [3.07, 0.62, 15.2], [4.61, 0.0, 16.09], [4.61, 5.03, 16.09], [4.61, 8.18, 16.09], [4.61, 3.15, 16.09], [6.15, 7.55, 16.98], [6.15, 5.66, 16.98], [4.61, 2.52, 17.86], [4.61, 0.62, 17.86], [6.15, 0.0, 18.75], [6.15, 5.03, 18.75], [6.15, 8.18, 18.75], [6.15, 3.15, 18.75], [4.61, 7.55, 19.64], [4.61, 5.66, 19.64], [3.08, 2.52, 20.55], [3.08, 0.63, 20.53], [4.61, 0.02, 21.44], [4.62, 5.02, 21.41], [4.62, 8.19, 21.4], [4.61, 3.14, 21.47], [6.15, 7.56, 22.26], [6.15, 5.67, 22.32], [4.6, 2.52, 23.3], [4.6, 0.64, 23.23], [3.04, 0.01, 24.12], [3.06, 5.01, 24.02], [3.06, 8.19, 23.94], [3.06, 3.15, 24.21], [4.58, 7.58, 24.78], [4.57, 5.67, 25.02], [7.68, 2.4, 7.41], [7.68, 0.69, 7.35], [9.22, 9.98, 7.96], [9.22, 5.07, 8.26], [9.22, 8.19, 8.19], [9.22, 3.26, 7.97], [7.68, 7.62, 8.93], [7.68, 5.69, 9.0], [6.15, 2.47, 9.91], [6.15, 0.63, 9.87], [7.68, 0.0, 10.74], [7.68, 5.05, 10.8], [7.68, 8.18, 10.78], [7.68, 3.17, 10.73], [9.22, 7.58, 11.64], [9.22, 5.66, 11.65], [7.68, 2.52, 12.54], [7.68, 0.62, 12.54], [9.22, 0.0, 13.43], [9.22, 5.03, 13.43], [9.22, 8.18, 13.43], [9.22, 3.15, 13.43], [7.68, 7.55, 14.31], [7.68, 5.66, 14.31], [6.15, 2.52, 15.2], [6.15, 0.62, 15.2], [7.68, 0.0, 16.09], [7.68, 5.03, 16.09], [7.68, 8.18, 16.09], [7.68, 3.15, 16.09], [9.22, 7.55, 16.98], [9.22, 5.66, 16.98], [7.68, 2.52, 17.86], [7.68, 0.62, 17.86], [9.22, 0.0, 18.75], [9.22, 5.03, 18.75], [9.22, 8.18, 18.75], [9.22, 3.15, 18.75], [7.68, 7.55, 19.64], [7.68, 5.66, 19.64], [6.15, 2.52, 20.56], [6.15, 0.63, 20.54], [7.68, 0.02, 21.44], [7.67, 5.02, 21.41], [7.68, 8.19, 21.4], [7.68, 3.14, 21.47], [0.0, 7.54, 22.22], [9.2, 5.65, 22.26], [7.7, 2.52, 23.3], [7.69, 0.64, 23.23], [6.15, 0.09, 24.17], [6.15, 5.0, 24.11], [6.15, 8.23, 24.05], [6.15, 3.14, 24.2], [7.72, 7.58, 24.78], [7.72, 5.67, 25.02], [3.84, 0.39, 35.84], [3.84, 2.07, 33.62], [3.84, 0.4, 31.28], [3.88, 2.09, 28.86], [3.88, 0.5, 26.65], [6.14, 2.07, 35.84], [6.14, 3.75, 33.62], [6.15, 2.07, 31.28], [6.14, 3.71, 28.93], [6.15, 2.11, 26.42], [8.45, 0.39, 35.84], [8.45, 2.07, 33.62], [8.45, 0.4, 31.28], [8.41, 2.09, 28.86], [8.41, 0.5, 26.65], [1.53, 2.07, 35.84], [1.53, 3.75, 33.62], [1.53, 2.07, 31.28], [1.53, 3.61, 28.91], [1.53, 2.11, 26.21], [3.84, 3.74, 35.84], [3.84, 5.43, 33.62], [3.84, 3.75, 31.28], [3.84, 5.33, 29.07], [3.86, 3.78, 26.43], [6.14, 5.42, 35.84], [6.14, 7.1, 33.62], [6.15, 5.43, 31.28], [6.15, 7.13, 29.08], [6.15, 5.49, 26.81], [8.45, 3.74, 35.84], [8.45, 5.43, 33.62], [8.45, 3.75, 31.28], [8.45, 5.33, 29.07], [8.43, 3.78, 26.42], [1.53, 5.42, 35.84], [1.53, 7.1, 33.62], [1.53, 5.43, 31.28], [1.53, 7.13, 29.11], [1.53, 5.3, 26.79], [3.84, 7.1, 35.84], [3.84, 8.78, 33.62], [3.84, 7.11, 31.28], [3.87, 8.85, 29.02], [3.8, 6.96, 27.02], [6.14, 8.78, 35.84], [6.14, 0.39, 33.62], [6.15, 8.78, 31.28], [6.15, 0.44, 28.96], [6.15, 8.81, 26.62], [8.45, 7.1, 35.84], [8.45, 8.78, 33.62], [8.45, 7.11, 31.28], [8.42, 8.85, 29.02], [8.49, 6.96, 27.02], [1.53, 8.78, 35.84], [1.53, 0.39, 33.62], [1.53, 8.78, 31.28], [1.53, 0.49, 28.95], [1.53, 9.04, 26.9]], "largest_force_eV_per_A": 0.049}, "notes_on_the_results": {"warnings": ["Alone, the slab of SiC has states deep in its gap, as a face that isn't fully reconstructed does. Its bare levels, the dipole and the work may therefore be far from a real surface's, and so may the line-up where the crystals hardly bond."]}, "run_times": ["structure search with the learned potential PET-MAD and D3 (228 atoms): 508 s on 16 vCPUs (AMD EPYC).", "r²SCAN+rVV10 potentials and edges of a bulk crystal in our DFT code (8 atoms): 9 s on 16 vCPUs (AMD EPYC).", "HSE06 band edges of a bulk crystal in our DFT code (8 atoms): 6 s on 16 vCPUs (AMD EPYC).", "r²SCAN+rVV10 relaxation of a slab in our DFT code, 3 runs (60 to 228 atoms): 54 to 1,084 s each on 16 vCPUs (AMD EPYC, Intel Xeon).", "r²SCAN+rVV10 single point of a slab in our DFT code (228 atoms): 233 s on 60 vCPUs (AMD EPYC).", "r²SCAN+rVV10 single point of a slab in our DFT code, 2 runs (60 to 168 atoms): 58 to 100 s each on 16 vCPUs (AMD EPYC)."]}